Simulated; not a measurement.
{"film": "amorphous In–Ga–Zn oxide (In:Ga:Zn = 10:1:1)", "defect": "an added H₂ molecule", "series": "H₂ molecules in amorphous In–Ga–Zn oxide (In:Ga:Zn = 10:1:1), from site to site", "method": "Plane-wave PAW DFT in our DFT code, at the one k-point (¼, ¼, ¼) and at the film's own fixed lattice. r²SCAN found the structures, with the middle of a smooth cutoff at 330 eV in the searches and then at 540 eV. HSE06, DD-PBE0 and HISS are single points at those structures, at 510 eV. DD-PBE0 has 1/ε∞ = 0.25 of exact exchange, by the film's calculated ε∞, and HISS is a double range-separated hybrid. An even number of electrons was relaxed without spin, and then tested for a lower magnetic state in r²SCAN, but in the hybrids only at saddles with a narrow gap. \"HSE06, relaxed\" is no single point, but has each structure converged again in HSE06. At each charge DFT relaxed starting structures about the site, and for a full shell that stayed there a learned potential proposed more. The lowest form at the site was taken, which needn't be the lowest in the cell. Where hops were searched, it then settled, step by step, into any lower minimum that it reaches with its electrons kept, either over less than 0.2 eV or, if that minimum is no hop away, by a way no higher than its lowest hop. Values are for the settled form unless they say otherwise. Only intact H₂ was searched, and a split pair may lie lower. Its turning is treated as a harmonic vibration, which is crude in a wide void. A hop moves an O or H by over 1.5 Å to another site, or changes what an H is bonded to. It keeps any trapped electrons at every minimum and saddle on its way, and in r²SCAN has a barrier back of at least 0.15 eV. Its barrier is r²SCAN's highest saddle over the start, with no zero-point energy or correction for images. Where it has several, those within 0.1 eV of that one were tested too, and some lower ones, as where its prefactor is large. Its rate adds the waiting time over any of them that lengthens the wait by a quarter or more in some method. An untested one may still be the slowest. A rate is along that one way, and counts no time in any minimum but the start. A hop's end may fall further. A single hop may be undone, so these aren't the activation energies of diffusion. Climbing-image nudged elastic bands (NEBs) ran towards the likeliest neighbouring minima. A saddle was sought at each hump, and any that converged was relaxed down both sides, until saddles, or NEBs with no hump, joined the two ends, or a few rounds had run. The lowest hops found are given, with each sort of end in turn. Rates are from harmonic transition-state theory with quantum modes and no thermal expansion, times Skodje and Truhlar's tunnelling factor for a parabolic barrier. A prefactor is one saddle's rate divided by exp(−barrier/kT), so it includes the zero-point energy, which the barrier leaves out. Every method's rate has r²SCAN's prefactor, in which any other mode within 15 cm⁻¹ of zero counts as 15. The modes are the whole cell's, at the lower cutoff. Structures and charges are r²SCAN's. In, Ga and Zn count as bonded to O within 2.65, 2.35 and 2.5 Å, and to H within 2.45, 2.2 and 2.25. A bond to O is broken or made if it passes that by 0.15 Å on both sides. Coordinates are in Å from the O, the vacant site, the H or the middle of two H.", "film's_making": "The film is modelled by 7 cubic, periodic and stoichiometric cells of 177 atoms, with no surface and no hydrogen of their own. A learned potential cooled each from a melt, at 30 K/ps from 1,900 to 700 K, at no pressure. Most compositions were cooled more slowly, but those like this one then tend to crystallise. 1 more of this film's cells was dropped for beginning to crystallise. r²SCAN relaxed the cells to zero pressure, though a cube keeps a shear stress of about 1 GPa, and aged them: it put a vacancy (neutral, and +2) or a proton at each O, or a hydride beside each metal atom, relaxed, undid that and relaxed again, and kept any form that was over 0.04 eV lower with no O–O or metal–metal bond. A wider search can still find lower ones. A sputtered or ALD film isn't made so, and its structure may differ.", "known_errors": "At 34 sites r²SCAN's search was repeated with twice the effort and another seed. Of their 50 lowest barriers, 37 stayed within 0.05 eV. The rest moved by a median of 24%, and three several-fold, mostly as the defect began in another form. At the full cutoff and with opposite finite differences, 12 hops' r²SCAN prefactors moved by 0.08 of a decade (root mean square; 20%), but the harmonic approximation itself wasn't tested. Converged again in cells eight times as large, in r²SCAN at the lower cutoff, 61 barriers moved by 0.10 eV (root mean square; 12% of their mean), and most where the defect rearranges the film widely. Nine more had saddles whose filled level lay over r²SCAN's conduction edge or within 0.3 eV of it, and at least four of those ionised. Even with their electrons kept at the defect, the nine fell by 25% on average (17% in HSE06 at those structures), and two by over 75%. At the same structures, 31 r²SCAN barriers differed in VASP by 0.05 eV (root mean square; 6%). Against the RPA at the same structures, 36 barriers of defects with H were on average 12% lower in r²SCAN, and 7 to 8% in HSE06 and DD-PBE0, while HISS's scattered by 12%. For 24 of bare vacancies, the root mean square difference was 5% in HSE06 and DD-PBE0, 10% in r²SCAN and 14% in HISS.", "lab_check": "We found no measured barrier or rate that is known to be this defect's, so these values are unchecked. Models of films' anneals and transistors' drift that were built on like calculations have missed their tests against measurements.", "cell": {"atoms": "In60 Ga6 Zn6 O105", "side_Å": 13.34, "film's_density_g/cm³": 6.57}, "site": "cell 1, site 138, an O that was chosen beside its cell's widest void", "charges": [{"charge": "0", "start": {"hydrogen_is": "H₂", "hydrogen": [{"nearest_O_Å": 2.684, "other_H_Å": 0.752, "Bader_charge_e": -0.06}, {"nearest_O_Å": 2.323, "other_H_Å": 0.752, "Bader_charge_e": 0.05}]}, "search": "33 relaxations at neighbouring places, 29 NEBs and 28 saddles", "hops": [{"hop": "from H₂ to one H on metal and a hydroxyl", "saddles_on_the_way": 1, "H_moves_Å": [1.24, 1.88], "film's_change": {"furthest_move": "O by 1.03 Å", "move_over_0.5_Å": "2 O", "bonds_broken": "1 In–O", "bonds_made": "2 In–O"}, "saddle": {"its_unstable_mode_moves_most": "H", "hydrogen": [{"nearest_O_Å": 2.353, "its_metals": "Zn at 1.78 Å (4 O)", "other_H_Å": 0.883, "Bader_charge_e": -0.32}, {"nearest_O_Å": 1.47, "its_metals": "Zn at 2.19 Å (4 O)", "other_H_Å": 0.883, "Bader_charge_e": 0.32}], "atoms_within_3.5_Å_of_the_moving_H_xyz": "H 0.00 0.00 0.00; H -0.14 -0.07 0.87; O 0.28 0.13 -1.44; Zn -0.92 -1.65 1.11; In 1.19 -1.78 -1.67; O -1.79 2.10 0.11; O 0.09 -2.82 -0.13; In -1.34 1.83 -1.89; O 2.65 1.33 0.20; In 1.83 1.67 -1.83; O -2.51 -1.77 -0.38; O 0.35 2.99 -1.30; O 2.53 -1.73 1.40", "imaginary_wavenumber_cm⁻¹": 442}, "end": {"hydrogen_is": "one H on metal and a hydroxyl", "hydrogen": [{"nearest_O_Å": 2.604, "its_metals": "Zn at 1.70 Å (4 O), In at 2.08 Å (5 O)", "other_H_Å": 2.568, "Bader_charge_e": -0.44}, {"nearest_O_Å": 0.971, "next_O_Å": 2.69, "between_those_O_Å": 2.99, "nearest_O's_metals": "In at 2.17 Å (5 O), In at 2.31 Å (6 O)", "other_H_Å": 2.568, "Bader_charge_e": 0.57}]}, "end_over_the_start_eV": {"r²SCAN": -0.34, "HSE06": -0.38, "DD-PBE0": -0.38, "HISS": -0.36, "HSE06, relaxed": -0.4}, "barrier_eV": {"r²SCAN": 0.25, "HSE06": 0.32, "DD-PBE0": 0.32, "HISS": 0.42, "HSE06, relaxed": 0.31}, "barrier's_range_across_methods": {"eV": 0.16, "percent_of_their_mean": 50}, "zero-point_change_eV": 0.0, "rates": {"100 °C": {"prefactor_THz": 1.8, "log10_of_the_rate_per_second": {"r²SCAN": 8.8, "HSE06": 7.9, "DD-PBE0": 7.9, "HISS": 6.6, "HSE06, relaxed": 8.0}, "range_in_decades": 2.2, "H's_rate_over_D's": 1.7}, "250 °C": {"prefactor_THz": 1.2, "log10_of_the_rate_per_second": {"r²SCAN": 9.7, "HSE06": 9.0, "DD-PBE0": 9.0, "HISS": 8.1, "HSE06, relaxed": 9.1}, "range_in_decades": 1.6, "H's_rate_over_D's": 1.7}, "400 °C": {"prefactor_THz": 0.96, "log10_of_the_rate_per_second": {"r²SCAN": 10.1, "HSE06": 9.6, "DD-PBE0": 9.6, "HISS": 8.9, "HSE06, relaxed": 9.6}, "range_in_decades": 1.2, "H's_rate_over_D's": 1.7}}}, {"hop": "from H₂ to one H on metal and a hydroxyl", "saddles_on_the_way": 1, "H_moves_Å": [1.12, 1.22], "film's_change": {"furthest_move": "O by 0.91 Å", "move_over_0.5_Å": "3 O", "bonds_broken": "1 In–O", "bonds_made": "3 In–O"}, "saddle": {"its_unstable_mode_moves_most": "H", "hydrogen": [{"nearest_O_Å": 2.285, "its_metals": "Zn at 1.79 Å (4 O)", "other_H_Å": 0.924, "Bader_charge_e": -0.37}, {"nearest_O_Å": 1.361, "next_O_Å": 2.92, "between_those_O_Å": 3.24, "nearest_O's_metals": "Ga at 1.92 Å (4 O), In at 2.16 Å (5 O), In at 2.25 Å (5 O)", "other_H_Å": 0.924, "Bader_charge_e": 0.38}], "atoms_within_3.5_Å_of_the_moving_H_xyz": "H 0.00 0.00 0.00; H 0.47 -0.67 0.42; O -0.67 1.03 -0.59; Zn 0.05 -2.41 0.26; Ga -0.21 2.81 -0.07; In -0.23 0.85 -2.70; O 1.33 -0.66 -2.52; In -2.84 1.35 -0.10; O -1.38 -2.34 1.65; O 1.39 2.12 -1.98; O -1.50 -2.58 -1.22; In -0.61 -1.05 3.15; O 1.14 3.00 1.13", "imaginary_wavenumber_cm⁻¹": 615}, "end": {"hydrogen_is": "one H on metal and a hydroxyl", "hydrogen": [{"nearest_O_Å": 2.588, "its_metals": "Zn at 1.68 Å (4 O), In at 2.31 Å (5 O)", "other_H_Å": 1.608, "Bader_charge_e": -0.48}, {"nearest_O_Å": 0.991, "next_O_Å": 2.98, "between_those_O_Å": 3.21, "nearest_O's_metals": "Ga at 1.97 Å (4 O), In at 2.22 Å (5 O), In at 2.34 Å (5 O)", "other_H_Å": 1.608, "Bader_charge_e": 0.59}]}, "end_over_the_start_eV": {"r²SCAN": 0.03, "HSE06": 0.05, "DD-PBE0": 0.05, "HISS": 0.19, "HSE06, relaxed": 0.04}, "barrier_eV": {"r²SCAN": 0.34, "HSE06": 0.45, "DD-PBE0": 0.45, "HISS": 0.66, "HSE06, relaxed": 0.45}, "barrier's_range_across_methods": {"eV": 0.32, "percent_of_their_mean": 68}, "zero-point_change_eV": -0.05, "rates": {"100 °C": {"prefactor_THz": 5.0, "log10_of_the_rate_per_second": {"r²SCAN": 8.1, "HSE06": 6.6, "DD-PBE0": 6.6, "HISS": 3.8, "HSE06, relaxed": 6.7}, "range_in_decades": 4.3, "H's_rate_over_D's": 2.3}, "250 °C": {"prefactor_THz": 2.3, "log10_of_the_rate_per_second": {"r²SCAN": 9.1, "HSE06": 8.0, "DD-PBE0": 8.0, "HISS": 6.0, "HSE06, relaxed": 8.0}, "range_in_decades": 3.1, "H's_rate_over_D's": 2.1}, "400 °C": {"prefactor_THz": 1.4, "log10_of_the_rate_per_second": {"r²SCAN": 9.6, "HSE06": 8.8, "DD-PBE0": 8.8, "HISS": 7.2, "HSE06, relaxed": 8.8}, "range_in_decades": 2.4, "H's_rate_over_D's": 1.9}}}, {"hop": "H₂ moves to another place", "saddles_on_the_way": 1, "H_moves_Å": [5.9, 4.88], "film's_change": {"furthest_move": "O by 0.22 Å"}, "saddle": {"its_unstable_mode_moves_most": "H", "hydrogen": [{"nearest_O_Å": 2.038, "other_H_Å": 0.75, "Bader_charge_e": -0.01}, {"nearest_O_Å": 1.952, "its_metals": "In at 2.39 Å (5 O), In at 2.39 Å (6 O)", "other_H_Å": 0.75, "Bader_charge_e": -0.02}], "atoms_within_3.5_Å_of_the_moving_H_xyz": "H 0.00 0.00 0.00; H -0.18 -0.12 0.72; O 1.69 1.10 0.31; O -1.23 1.43 -1.29; O -1.34 -1.37 -1.30; In -2.49 0.18 0.20; In -0.38 -2.47 0.32; O -1.56 -1.21 1.57; In 0.02 2.54 0.07; In 2.37 -0.87 0.32; O 1.21 -1.93 1.86; In -1.03 0.01 -2.99; O 1.43 -2.82 -0.69; Zn 0.09 -1.08 3.16", "imaginary_wavenumber_cm⁻¹": 187}, "end": {"hydrogen_is": "H₂", "hydrogen": [{"nearest_O_Å": 2.359, "its_metals": "In at 2.31 Å (5 O)", "other_H_Å": 0.748, "Bader_charge_e": -0.08}, {"nearest_O_Å": 2.094, "other_H_Å": 0.748, "Bader_charge_e": 0.06}]}, "end_over_the_start_eV": {"r²SCAN": 0.63, "HSE06": 0.62, "DD-PBE0": 0.61, "HISS": 0.59, "HSE06, relaxed": 0.6}, "barrier_eV": {"r²SCAN": 1.28, "HSE06": 1.25, "DD-PBE0": 1.24, "HISS": 1.23, "HSE06, relaxed": 1.25}, "barrier's_range_across_methods": {"eV": 0.05, "percent_of_their_mean": 4}, "zero-point_change_eV": 0.08, "rates": {"100 °C": {"prefactor_THz": 0.14, "log10_of_the_rate_per_second": {"r²SCAN": -6.2, "HSE06": -5.7, "DD-PBE0": -5.6, "HISS": -5.5, "HSE06, relaxed": -5.7}, "range_in_decades": 0.7, "H's_rate_over_D's": 0.9}, "250 °C": {"prefactor_THz": 0.22, "log10_of_the_rate_per_second": {"r²SCAN": -1.0, "HSE06": -0.7, "DD-PBE0": -0.6, "HISS": -0.5, "HSE06, relaxed": -0.7}, "range_in_decades": 0.5, "H's_rate_over_D's": 1.0}, "400 °C": {"prefactor_THz": 0.26, "log10_of_the_rate_per_second": {"r²SCAN": 1.8, "HSE06": 2.1, "DD-PBE0": 2.1, "HISS": 2.2, "HSE06, relaxed": 2.1}, "range_in_decades": 0.4, "H's_rate_over_D's": 1.1}}}]}], "note_on_the_runs": "A run of rough relaxations has up to four, with the time of all and the steps of the longest.", "run_times": ["rough r²SCAN relaxations of a search, in our DFT code, 9 runs (179 atoms): 166 to 673 s each on 8 vCPUs (AMD EPYC).", "rough r²SCAN bands, with their saddles and descents, in our DFT code, 29 runs (179 atoms): 164 to 3,584 s each on 8 vCPUs (AMD EPYC, Intel Xeon).", "r²SCAN saddle search and single point, in our DFT code, 3 runs (179 atoms): 281 to 396 s each on 8 vCPUs (AMD EPYC).", "single points in HSE06, DD-PBE0, HISS, with the search for lower states, in our DFT code, 6 runs (179 atoms): 39 to 55 s each on one H200.", "HSE06 saddle search and single point, in our DFT code, 3 runs (179 atoms): 29 to 40 s each on one H200.", "r²SCAN relaxation and single point, in our DFT code, 3 runs (179 atoms): 244 to 341 s each on 8 vCPUs (AMD EPYC).", "HSE06 relaxation and single point, in our DFT code, 3 runs (179 atoms): 23 to 31 s each on one H200.", "the whole cell's rough r²SCAN force constants, by finite differences, in our DFT code, 4 runs (179 atoms): 202 to 259 s each on one H200."]}